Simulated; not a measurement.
{"film": "amorphous Ga₂O₃", "defect": "a doubly ionised oxygen vacancy", "series": "Oxygen vacancies in whole cells of amorphous In–Ga–Zn oxides, from film to film", "method": "Plane-wave PAW DFT in our DFT code, at the one k-point (¼, ¼, ¼) and at the film's own fixed lattice. r²SCAN found the structures, with the middle of a smooth cutoff at 330 eV in the searches and then at 540 eV. HSE06, DD-PBE0 and HISS are single points at those structures, at 510 eV. DD-PBE0 has 1/ε∞ = 0.307 of exact exchange, by the film's calculated ε∞, and HISS is a double range-separated hybrid. An even number of electrons was relaxed without spin, and then tested for a lower magnetic state in r²SCAN, but not in the hybrids. \"HSE06, relaxed\" has each structure converged again in HSE06. The search alone was at the k-point (½, ½, ½). A site is named by the metals about its O in the perfect film. A vacancy's site is the O's place that is left over when all O are matched to those by the least movement. The vacancy was relaxed at every O, and again with each near O halfway into it. Further starts came from a learned potential, which relaxed nine hard shakes at every O, and annealed the 16 lowest sites for 16 ps at up to 900 K. The neutral vacancy was relaxed at every O and about the lowest ionised forms, with metals drawn together, but had no anneal of its own, which may raise the level. A neutral form counts only if it keeps its electrons, though one that gives them to the conduction band may lie lower. A minimum or a hop wasn't kept if its atoms that move over 0.5 Å (16 or more, for a neutral form) form a chain across the cell, and so join their own images. A glass can relax for good when it's disturbed. So at low or limiting minima the defect was undone and the film relaxed, and any gain of over 0.05 eV was added back there, and at each minimum that is nearer to that film than to the first. That test can miss a gain, so a low site may still owe some of its depth to one. It can also find a gain that a form hadn't taken, which puts that form too high. A vacancy's O was put back in its own place and in other holes, 24 of them for the lowest sites. Hops between those minima were then tried in rounds, the likeliest to carry the flow first, by nudged elastic bands, and each saddle was converged and relaxed down both sides. It gets the lesser of their gains, and lies no lower than either. A converged elastic band also joins its own ends, at its top, and a low one that failed to was run longer, with twice the images. A band can step over a narrow saddle or a gain, or pass through a minimum or a hop that spans the cell, and so may join its ends too low. A minimum's chain across the cell was counted from the first film. But once the search had ended, up to two refused minima of charge +2 were tested further, if they lay over 0.05 eV under the lowest and had no chain as counted from a film that had relaxed for good. Each was kept if it stayed that low after more tests for a gain, and also after allowing for its change against plain vacancies in a cell four times as large. A gain that those tests found was also added back at any kept minimum that is nearer to its film than to every earlier one. The long-range barrier is the top of the lowest way that was found from a site to its own periodic image, over the cell's lowest site, without the zero-point energy. The diffusivity D is that of one defect in equilibrium on the whole periodic network, as the mean of three axes. The search aims at the lowest way in any direction, so D is often that of one channel, which repeats from cell to cell. Rates are from harmonic transition-state theory with quantum modes and no thermal expansion, times Skodje and Truhlar's tunnelling factor for a parabolic barrier. A prefactor is one saddle's rate divided by exp(−barrier/kT), so it includes the zero-point energy, which the barrier leaves out. Every method's rate has r²SCAN's prefactor, in which any other mode within 15 cm⁻¹ of zero counts as 15. The modes are the whole cell's, at the search's settings. A site's share of the time includes its vibrations' free energy, and a rate from the lowest site counts only for that site's share. Only the sites and saddles that matter most were converged at 540 eV, and have their own hybrids and modes. The rest keep the search's energies, moved as those moved on average, though a hybrid can reorder them by a few tenths of an eV. A linear fit of ours, of the hybrids' energies to interatomic distances, then picked any further minima of charge +2 that a hybrid might put under the lowest, and up to three of those were converged too. One was passed over if it lay in another relaxed film, or if its own or a neighbour's undoing showed a gain in r²SCAN, or by that fit one of over half its depth in a hybrid. No value is the fit's. It also picked saddles to converge, where their assumed heights made a hybrid's way across seem too low or too high. A step's free energy is never taken as lower than that of either end. Where unconverged minima more than halved D in that way, the weightiest were converged too. A missed hop would make D too low, and a missed deeper site too high. A real film also has rarer and deeper sites than one cell, and other defects that trap, so fewer defects should move more slowly there. A formation energy has the Fermi level at the same method's conduction edge, with the atoms at rest, counts O from ½O₂ and H from ½H₂, and has Kumagai and Oba's correction for a charge's images, as the mean over the cell's converged structures at that charge. The level is the Fermi level at which the lowest forms that were found at the two charges tie, wherever they lie in the cell. It's counted from that edge, so one in the gap is negative. D is the vacancy's, as the net flow of O that it carries, and not a tracer's. D at the edge is for the Fermi level at the conduction edge, if the ionised vacancy freely becomes the cell's lowest neutral one, which is assumed not to move. That one's hops would raise it, and a lower neutral form would lower it. It leaves out the charge +1, and the change in vibrations between those two. In, Ga and Zn count as bonded to O within 2.65, 2.35 and 2.5 Å, and to H within 2.45, 2.2 and 2.25. A bond to O is broken or made if it passes that by 0.15 Å on both sides.", "film's_making": "The film is modelled by 8 cubic, periodic and stoichiometric cells of 180 atoms, with no surface and no hydrogen of their own. A learned potential cooled each from a melt, at 10 K/ps from 1,900 to 700 K, at no pressure. r²SCAN relaxed the cells to zero pressure, though a cube keeps a shear stress of about 1 GPa, and aged them: it put a vacancy (neutral, and +2) or a proton at each O, or a hydride beside each metal atom, relaxed, undid that and relaxed again, and kept any form that was over 0.04 eV lower with no O–O or metal–metal bond. A wider search can still find lower ones. A sputtered or ALD film isn't made so, and its structure may differ.", "known_errors": "An ionised vacancy's change fills much of so small a cell, so one cell's figures are rough. In six cells of different compositions, r²SCAN's search went on with more starts at every O, about 65% more hops and a longer anneal at 1,000 K. That found a lower way across in three, by 0.10 to 0.32 eV, and moved the barrier by 0.13 eV (root mean square; 9%) and D at 300 °C by 0.9 of a decade. In 12 cells the lowest site and the two weightiest saddles were converged again in a cell eight times as large, in r²SCAN at the lower cutoff and with no new search. The heights of 19 saddles moved by 0.27 eV (root mean square; 19% of the mean barrier), and by up to 0.8, while 5 didn't converge. None of those cells was of lowered density. A minimum that is nearer to several relaxed films than to the first takes the greatest of their gains, which may be too much. At the search's own sites every method takes r²SCAN's gain, which the lowest has in about a third of the cells. Some of a site's depth in a hybrid may be a gain of the film's that r²SCAN lacks. The remaining tests were of single hops in such films. At the full cutoff and with opposite finite differences, 12 hops' r²SCAN prefactors moved by 0.08 of a decade (root mean square; 20%), but the harmonic approximation itself wasn't tested. At the same structures, 31 r²SCAN barriers differed in VASP by 0.05 eV (root mean square; 6%). Against the RPA at the same structures, 36 barriers of defects with H were on average 12% lower in r²SCAN, and 7 to 8% in HSE06 and DD-PBE0, while HISS's scattered by 12%. For 24 of bare vacancies, the root mean square difference was 5% in HSE06 and DD-PBE0, 10% in r²SCAN and 14% in HISS.", "lab_check": "We found no measured barrier or rate that is known to be this defect's, so these values are unchecked. Models of films' anneals and transistors' drift that were built on like calculations have missed their tests against measurements.", "cell": {"name": "cell 8", "atoms": "Ga72 O108", "side_Å": 12.96, "film's_density_g/cm³": 5.26, "defects_per_cm³": "5e+20"}, "search": "858 relaxations and 630 tried hops gave 569 minima and 311 saddles that were kept. Of those, 5 sites and 7 tops were converged at 540 eV and kept, which in r²SCAN at 300 °C have 99% of the defect's time and 77% of the resistance. The main ones are given.", "lowest_sites": [{"site": "O 108 (Ga3)", "film's_change": {"furthest_move": "Ga by 1.42 Å", "move_over_0.5_Å": "4 Ga and 5 O", "bonds_broken": "5 Ga–O", "bonds_made": "7 Ga–O"}, "over_the_lowest_eV": {"r²SCAN": 0.0, "HSE06": 0.0, "DD-PBE0": 0.04, "HISS": 0.13, "HSE06, relaxed": 0.0}, "share_of_the_defect's_time_in_r²SCAN": {"100 °C": "35%", "400 °C": "14%"}}, {"site": "O 108 (Ga3)", "film's_change": {"furthest_move": "O by 1.39 Å", "move_over_0.5_Å": "7 O and 4 Ga", "bonds_broken": "8 Ga–O", "bonds_made": "8 Ga–O"}, "over_the_lowest_eV": {"r²SCAN": 0.04, "HSE06": 0.01, "DD-PBE0": 0.03, "HISS": 0.08, "HSE06, relaxed": 0.01}, "share_of_the_defect's_time_in_r²SCAN": {"100 °C": "43%", "400 °C": "35%"}}, {"site": "O 108 (Ga3)", "film's_change": {"furthest_move": "O by 1.36 Å", "move_over_0.5_Å": "7 O and 3 Ga", "bonds_broken": "8 Ga–O", "bonds_made": "7 Ga–O"}, "over_the_lowest_eV": {"r²SCAN": 0.1, "HSE06": 0.01, "DD-PBE0": 0.0, "HISS": 0.0, "HSE06, relaxed": 0.01}, "share_of_the_defect's_time_in_r²SCAN": {"100 °C": "21%", "400 °C": "46%"}}], "lowest_way_across_in_r²SCAN": {"steps": 13, "sites": "O 90 (Ga3), O 165 (Ga3), O 179 (Ga3), O 166 (Ga3), O 97 (Ga3), O 121 (Ga4), O 154 (Ga3), O 117 (Ga4), O 90 (Ga3)"}, "limiting_steps": [{"step": "O moves into the vacancy", "top": "a saddle", "sites": ["Ga4", "Ga3"], "O_moves_Å": 2.1, "film's_change": {"furthest_move": "O by 2.10 Å", "move_over_0.5_Å": "4 O and 1 Ga", "bonds_broken": "3 Ga–O", "bonds_made": "1 Ga–O"}, "moving_O's_metals": "Ga at 1.76 Å (4 O), Ga at 1.79 Å (4 O)", "atoms_within_3.5_Å_of_the_moving_O_xyz": "O 0.00 0.00 0.00; Ga 0.37 0.96 -1.43; Ga -0.16 -1.57 0.85; Ga 2.45 -0.84 -0.42; O 2.21 0.78 -1.32; O -0.83 2.38 -0.98; O -1.22 -0.98 2.23; O 1.69 -1.94 0.98; Ga -1.45 2.27 0.78; O -1.06 -2.65 -0.31; O 1.78 0.42 2.46; Ga -2.80 -0.44 1.48; O -0.31 0.72 -3.11; O -0.70 1.90 2.55; O -3.01 1.33 0.83; Ga 0.05 0.20 3.43", "imaginary_wavenumber_cm⁻¹": 158, "over_the_lowest_site_eV": {"r²SCAN": 1.39, "HSE06": 1.36, "DD-PBE0": 1.41, "HISS": 1.62, "HSE06, relaxed": 1.36}, "prefactor_from_r²SCAN's_lowest_site_THz": {"100 °C": 55.0, "200 °C": 59.0, "300 °C": 61.0, "400 °C": 63.0}, "share_of_the_network's_resistance_in_r²SCAN": {"100 °C": "55%", "400 °C": "30%"}, "sets_the_barrier_in": ["r²SCAN", "HSE06", "DD-PBE0", "HSE06, relaxed"]}, {"step": "O moves into the vacancy", "top": "a saddle", "sites": ["Ga3", "Ga4"], "O_moves_Å": 2.3, "film's_change": {"furthest_move": "O by 2.30 Å", "move_over_0.5_Å": "3 O and 3 Ga", "bonds_broken": "2 Ga–O", "bonds_made": "3 Ga–O"}, "moving_O's_metals": "Ga at 1.74 Å (4 O), Ga at 1.83 Å (5 O)", "atoms_within_3.5_Å_of_the_moving_O_xyz": "O 0.00 0.00 0.00; Ga -1.72 0.27 0.05; Ga 1.01 0.65 -1.38; O 1.97 -1.11 -0.98; O -0.54 1.34 -2.43; O 1.59 2.30 -0.65; Ga 0.88 -2.58 -1.05; O -2.64 0.03 -1.53; O -2.22 2.04 0.53; O -2.93 -0.89 0.80; O 0.47 -2.66 1.75; Ga 1.47 2.83 1.16; O -0.69 -3.37 -0.53", "imaginary_wavenumber_cm⁻¹": 89, "over_the_lowest_site_eV": {"r²SCAN": 1.25, "HSE06": 1.14, "DD-PBE0": 1.12, "HISS": 1.18, "HSE06, relaxed": 1.14}, "prefactor_from_r²SCAN's_lowest_site_THz": {"100 °C": 3.6, "200 °C": 5.1, "300 °C": 6.2, "400 °C": 6.9}, "share_of_the_network's_resistance_in_r²SCAN": {"100 °C": "11%", "400 °C": "24%"}}, {"step": "the film rearranges about the defect", "top": "a saddle", "sites": ["Ga3", "Ga3"], "O_moves_Å": 1.29, "film's_change": {"furthest_move": "O by 1.29 Å", "move_over_0.5_Å": "2 O", "bonds_broken": "1 Ga–O", "bonds_made": "3 Ga–O"}, "moving_O's_metals": "Ga at 1.77 Å (4 O), Ga at 1.86 Å (6 O)", "atoms_within_3.5_Å_of_the_moving_O_xyz": "O 0.00 0.00 0.00; Ga -0.89 -0.66 1.38; Ga 1.52 0.06 -1.07; O 0.27 0.93 -2.37; O -1.79 0.94 1.71; Ga 1.84 0.32 1.92; O 2.67 -0.58 0.42; O 0.51 -0.78 2.63; O 1.17 -1.66 -1.99; Ga -1.53 0.78 -2.45; O 2.55 1.64 -0.52; Ga -0.67 2.44 1.80; Ga -0.58 -2.24 -2.15; O 1.09 2.08 2.24; O -2.17 -1.97 1.47; O -0.79 -3.33 -0.65", "imaginary_wavenumber_cm⁻¹": 136, "over_the_lowest_site_eV": {"r²SCAN": 1.3, "HSE06": 1.19, "DD-PBE0": 1.16, "HISS": 1.13, "HSE06, relaxed": 1.19}, "prefactor_from_r²SCAN's_lowest_site_THz": {"100 °C": 6.2, "200 °C": 9.2, "300 °C": 11.0, "400 °C": 13.0}, "share_of_the_network's_resistance_in_r²SCAN": {"100 °C": "16%", "400 °C": "9%"}}, {"step": "the film rearranges about the defect", "top": "a saddle", "sites": ["Ga2", "Ga3"], "O_moves_Å": 1.39, "film's_change": {"furthest_move": "O by 1.39 Å", "move_over_0.5_Å": "5 O and 2 Ga", "bonds_broken": "2 Ga–O", "bonds_made": "4 Ga–O"}, "moving_O's_metals": "Ga at 1.76 Å (4 O), Ga at 1.80 Å (4 O)", "atoms_within_3.5_Å_of_the_moving_O_xyz": "O 0.00 0.00 0.00; Ga -0.15 -0.84 -1.53; Ga -0.86 -0.09 1.58; O 2.31 -0.14 -1.37; Ga -1.84 1.98 -0.44; O -2.34 1.10 1.11; O 0.12 1.03 2.68; O -1.40 1.60 -2.21; Ga 2.33 -1.93 -0.56; O -1.46 -2.20 -1.61; O -1.66 -1.63 2.09; O -0.61 3.07 0.37; O 1.08 -2.36 -1.80; Ga 3.08 1.25 -0.41; O 0.19 -0.42 -3.33; O 2.14 2.56 0.51; Ga -0.54 2.68 2.19", "imaginary_wavenumber_cm⁻¹": 89, "over_the_lowest_site_eV": {"r²SCAN": 1.58, "HSE06": 1.5, "DD-PBE0": 1.49, "HISS": 1.59, "HSE06, relaxed": 1.5}, "prefactor_from_r²SCAN's_lowest_site_THz": {"100 °C": 8.0, "200 °C": 10.0, "300 °C": 12.0, "400 °C": 13.0}, "share_of_the_network's_resistance_in_r²SCAN": {"100 °C": "0%", "400 °C": "0%"}, "sets_the_barrier_in": ["HISS"]}], "long-range_barrier_eV": {"r²SCAN": 1.39, "HSE06": 1.36, "DD-PBE0": 1.41, "HISS": 1.59, "HSE06, relaxed": 1.36}, "its_range_across_methods": {"eV": 0.23, "percent_of_their_mean": 16}, "that_barrier_plus_the_lowest_site's_formation_energy_eV": {"r²SCAN": 5.18, "HSE06": 5.59, "DD-PBE0": 6.82, "HISS": 6.87, "HSE06, relaxed": 5.63}, "plainly_relaxed_vacancies_over_the_lowest_site_in_r²SCAN_eV": {"least": 0.4, "median": 1.75}, "level_(+2/0)_between_the_lowest_forms,_from_the_conduction_edge_eV": {"r²SCAN": -0.43, "HSE06": -0.7, "DD-PBE0": -1.27, "HISS": -1.13, "HSE06, relaxed": -0.73}, "diffusivity": {"100 °C": {"log10_of_D_in_cm²/s": {"r²SCAN": -20.0, "HSE06": -20.0, "HISS": -23.3, "HSE06, relaxed": -20.0}, "range_in_decades": 3.3, "log10_of_D_at_the_edge": {"r²SCAN": -31.2, "HSE06": -37.9, "DD-PBE0": -54.9, "HISS": -53.9, "HSE06, relaxed": -38.6}}, "200 °C": {"log10_of_D_in_cm²/s": {"r²SCAN": -16.2, "HSE06": -16.2, "DD-PBE0": -16.7, "HISS": -18.7, "HSE06, relaxed": -16.2}, "range_in_decades": 2.5, "log10_of_D_at_the_edge": {"r²SCAN": -24.8, "HSE06": -30.0, "DD-PBE0": -43.7, "HISS": -42.9, "HSE06, relaxed": -30.5}}, "300 °C": {"log10_of_D_in_cm²/s": {"r²SCAN": -13.8, "HSE06": -13.8, "DD-PBE0": -14.2, "HISS": -15.7, "HSE06, relaxed": -13.8}, "range_in_decades": 1.9}, "400 °C": {"log10_of_D_in_cm²/s": {"r²SCAN": -12.2, "HSE06": -12.1, "DD-PBE0": -12.4, "HISS": -13.6, "HSE06, relaxed": -12.1}, "range_in_decades": 1.5, "log10_of_D_at_the_edge": {"r²SCAN": -17.8, "HSE06": -21.3, "DD-PBE0": -31.2, "HISS": -30.6, "HSE06, relaxed": -21.7}}}, "Arrhenius_fit_of_D": {"activation_energy_eV": {"r²SCAN": 1.29, "HSE06": 1.32, "DD-PBE0": 1.39, "HISS": 1.61, "HSE06, relaxed": 1.32}, "log10_of_D0_in_cm²/s": {"r²SCAN": -2.5, "HSE06": -2.2, "DD-PBE0": -1.9, "HISS": -1.6, "HSE06, relaxed": -2.2}}, "notes": ["The defect was undone at 31 minima of charge +2, and the film gained under 0.05 eV at each."], "run_times": ["rough r²SCAN relaxations of a search, in our DFT code, 143 runs (180 atoms): 56 to 997 s each on 4 vCPUs (AMD EPYC, Intel Xeon).", "rough r²SCAN searches for saddles, from guesses or nudged elastic bands, with their descents, in our DFT code, 330 runs (179 atoms): 99 to 7,193 s each on 4 vCPUs (AMD EPYC, Intel Xeon).", "r²SCAN relaxation and single point, in our DFT code, 5 runs (179 atoms): 181 to 349 s each on 8 vCPUs (AMD EPYC, Intel Xeon).", "single points in HSE06, DD-PBE0, HISS, with the search for lower states, in our DFT code, 12 runs (179 atoms): 38 to 52 s each on one H100.", "HSE06 relaxation and single point, in our DFT code, 5 runs (179 atoms): 20 to 23 s each on one H100.", "the whole cell's rough r²SCAN force constants, by finite differences, in our DFT code, 12 runs (179 atoms): 123 to 145 s each on one H100.", "r²SCAN saddle search and single point, in our DFT code, 7 runs (179 atoms): 201 to 340 s each on 8 vCPUs (AMD EPYC).", "HSE06 saddle search and single point, in our DFT code, 7 runs (179 atoms): 24 to 29 s each on one H100.", "the molecule O₂ in each method, in our DFT code (2 atoms): 46 s on one H200."]}